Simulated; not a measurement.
{"formula": "CaY2Ni9", "space_group": "R3m", "property": "magnetic ground state among collinear orders", "method": {"name": "r²SCAN", "program": "dft", "known_error": "On metals of V to Ni other than oxides and halides in our tests, it told rightly whether a magnet has a net moment or is an antiferromagnet in 82 of 96, made strong magnets' net moments 14% too large on average, and gave moments to 13 of 22 that have no magnetic order. Its competing phases and elements may have used any of our builds. Put on one zero, their energies agreed within 0.13 meV per atom in nine of ten, but about one magnetic run in fifty ended in another state."}, "notes": ["The moments are spins alone, and a site's is that within a sphere whose radius is about 0.4 of its atom's shortest bond.", "A label such as Y1 counts that element's sites, in the structure's order.", "Moments that are too large can reverse the polarisation's sign, as they do in iron.", "In our tests r²SCAN made most magnetic metals' net moments too large, a few by over half. A weak moment can be several times too large, and even a large one may not be real."], "caution": "Some of these results are doubtful; see the notes after them.", "values": {"magnetic_order": "ferromagnetic", "kind_of_order_is_decided_in_this_method": false, "net_moment_μB_per_formula_unit": 2.19, "magnetisation_T": 0.15, "site_moments_μB": {"Ca": -0.04, "Y1": -0.06, "Y2": -0.07, "Ni1": 0.38, "Ni2": 0.17, "Ni3": 0.38, "Ni4": 0.31, "Ni5": 0.36}, "spin_polarisation_at_fermi_level_percent": -30, "list_of_orders": [{"order": "parallel spins", "energy_meV_per_magnetic_atom": 0}, {"order": "spins opposed in all of the Ni4–Ni5 pairs at 4.39 Å (0.3 μB on only 8/9 of the Ni)", "energy_meV_per_magnetic_atom": 3.6}, {"order": "no moments", "energy_meV_per_magnetic_atom": 16.0}]}, "structure": {"cell": {"a": 4.923, "c": 24.166}, "sites": [["Ca", "3a", 0, 0, 0], ["Y", "3a", 0, 0, 0.1383], ["Y", "3a", 0, 0, 0.2799], ["Ni", "3a", 0, 0, 0.4725], ["Ni", "3a", 0, 0, 0.6396], ["Ni", "3a", 0, 0, 0.8067], ["Ni", "9b", 0.1664, 0.8336, 0.5536], ["Ni", "9b", 0.1668, 0.8332, 0.3923]], "relaxed_in": "r²SCAN", "starting_structure": "a guess, made by putting other elements into another crystal's structure, and relaxing or resizing it with learned potentials"}, "ground_state": {"method": "r²SCAN", "program": "dft", "energy_above_hull_meV_per_atom": 6}, "notes_on_the_results": {"notes": ["By their coarse meshes of k-points, the list's energies can be several meV off.", "The polarisation is averaged over about 0.1 eV, and is negative since it favours the minority spin.", "Learned potentials relaxed some other structures of this formula and put them higher, and DFT didn't calculate them, so one may still be lower.", "The magnetic order is undecided, since the lowest states are too close to rank with confidence. One of them has opposed spins and no net moment, and the values are for another. DFT often gives a metal weak moments that the real one lacks, so this one's may not be real.", "This is the lowest state found from 11 collinear starts. The list's distances and energies, per magnetic atom, are from rougher runs with fewer k-points, on the structure relaxed from parallel spins. With the full k-points, and relaxed only where that promised a gain, the best other state lies 3.6 meV per magnetic atom higher. The atoms that count as magnetic here are 8/9 of the Ni."]}}